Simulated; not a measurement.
{"formula": "Ti6SiAs2", "space_group": "P-62m", "property": "Bader charges", "method": {"name": "r²SCAN, with Bader's analysis of the density", "program": "our DFT code", "known_error": "In our tests on over 100 crystals, our DFT code's and VASP's mean charges of an element differed by 0.01 e in the median, and by about 0.3 e at most, in perchlorates, where our DFT code's match a calculation with all the electrons."}, "notes": ["A Bader charge is not an oxidation state: in a salt it's usually smaller, and in an alloy it also counts how the atoms share the space.", "Our own script averages the atoms' charges, and gives any maximum of the density on a bond between two like atoms of a non-metal or metalloid to those atoms.", "Electrons between the atoms, as in an electride, count as an atom's unless the density has a maximum there."], "values": {"mean_charges_e": {"Ti": 1.05, "Si": -2.4, "As": -1.95}, "mean_basin_volumes_Å3": {"Ti": 11.9, "Si": 22.7, "As": 24.2}}, "structure": {"cell": {"a": 6.756, "c": 3.614}, "sites": [["Ti", "3f", 0.4035, 0, 0], ["Ti", "3g", 0.751, 0, 0.5], ["Si", "1a", 0, 0, 0], ["As", "2d", "1/3", "2/3", 0.5]], "relaxed_in": "r²SCAN", "starting_structure": "a guess, made by putting other elements into another crystal's structure, and relaxing or resizing it with learned potentials"}, "ground_state": {"method": "r²SCAN", "program": "our DFT code", "energy_above_hull_meV_per_atom": 0, "magnetic_order": "none"}, "run_times": {"this_property": ["Our DFT code, r²SCAN single point with Bader charges (9 atoms, 896 k-points): 46 s on 4 vCPUs (AMD EPYC)."]}}